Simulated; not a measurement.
{"material": "P4₁2₁2 SiO₂(001) on I4₁/amd ThSiO₄(110)", "family": "junctions of semiconductors and insulators", "design": {"substrate": "ThSiO4", "film": "SiO2 P4_12_12", "fit": 1}, "method": "One abrupt interface between two stoichiometric slabs in vacuum, at 0 K, with the film strained to the substrate. Indices are on the axes of each space group's standard setting. Each crystal was relaxed beforehand in r²SCAN+rVV10 in VASP. The learned potential PET-MAD ranked its faces and endings, and with D3 chose the arrangement, and but for magnetic metals and some other magnets set the film's thinning and inner displacements and each slab's far face, which DFT holds as they are. r²SCAN+rVV10 in our DFT code (PAW, 480 eV, dipole correction) relaxed up to 6 Å on each side of the interface, and the same atoms of each slab alone, for up to three pairs of endings. The values are those of the pair with the highest work of separation less the cost of its two cuts, which is the potential's less what the bare slabs gain in DFT. Band edges are those of the unstrained bulk crystals in HSE06, plus any spin–orbit shift from r²SCAN in VASP, lined up by the atoms' potentials in each slab's middle, and followed to the interface along any field there.", "check_against_measurements": {"summary": "The valence offsets were compared with published measurements on 103 pairs, whatever face was measured, and the conduction offsets on 40, many of them derived from measured gaps. They were 0.91 and 0.93 eV off (root mean square). Half of the valence offsets were within 0.38 eV, but 19 missed by over 1 eV, and the worst by 3.9 eV. Sorted afterwards, those with a face that is said to be made neutral by a partly filled plane, or with a warning of a field, did no better than predicting no change, and those with a gap of over 6 eV were about 1.2 eV off. The work and the dipole are unchecked. About a fifth of the library was added after this comparison: most of its magnets, ordered alloys and semimetals, every crystal of over 24 atoms, and those with Pr, Nd or a noble gas.", "properties": {"valence offset": {"bar": "missed, with a mean error in a change of 0.92 eV, against a bar of 0.35 and 1.76 for predicting no change", "least_change_taken_as_resolved": "0.95 eV"}, "conduction offset": {"bar": "missed, with a mean error in a change of 0.70 eV, against a bar of 0.35 and 1.42 for predicting no change", "least_change_taken_as_resolved": "0.95 eV"}}}, "known_limit": "Our DFT code often warns that a k-mesh, which is shifted off Γ, lacks the crystal's symmetry. For 107 bulk crystals with that warning, the HSE06 gaps were within 0.1 eV of VASP's. Its effect on the slabs is untested.", "warnings": ["Nothing tests how far the two crystals would react in time, or whether this interface could be grown. Other faces, endings or oxygen contents can give very different values."], "caution": "Some of these results are doubtful; see the notes after them.", "substrate": {"formula": "ThSiO4", "space_group": "I4_1/amd", "lattice_lengths_A": [7.125, 7.125, 6.331], "face": "(110)", "cells_in_the_ending": 1, "outer_planes_before_relaxing": "O₂, ThSi at 0.9 Å, O₂ at 1.8 Å, O₂ at 2.5 Å", "on_the_relaxed_bare_face": "each element's outermost atom lies at a depth of 0.0 Å for O, 0.8 Å for Si and 1.0 Å for Th", "hse06_gap_eV": 6.8, "r2scan_rvv10_gap_without_spin_orbit_coupling_eV": 5.6, "spin_orbit_coupling_included": true, "bare_ionisation_energy_eV": 8.49, "bare_electron_affinity_eV": 1.68}, "film": {"formula": "SiO2", "space_group": "P4_12_12", "lattice_lengths_A": [4.954, 4.954, 6.855], "face": "(001)", "cells_in_the_ending": 1, "outer_planes_before_relaxing": "O, Si at 0.4 Å, O at 0.9 Å, O at 1.7 Å", "on_the_relaxed_bare_face": "each element's outermost atom lies at a depth of 0.0 Å for O and 1.3 Å for Si", "note": "The lattice lengths are the unstrained crystal's, and the bare levels the strained film's.", "hse06_gap_eV": 7.56, "r2scan_rvv10_gap_without_spin_orbit_coupling_eV": 6.27, "spin_orbit_coupling_included": false, "bare_ionisation_energy_eV": 12.41, "bare_electron_affinity_eV": 4.85}, "fit": "4 cells of SiO₂(001) on 3 of ThSiO₄(110), with [010] along [1-10], in 95.7 Å² and 276 atoms; the film is strained by +1.7% and −4.2% in the plane and −0.2% along its normal", "values": {"valence_offset_eV": -0.55, "conduction_offset_eV": 0.2, "work_of_separation_J_per_m2": 2.15, "shortest_distance_across_A": 1.65, "interface_dipole_eV": 3.37, "alignment": "straddling (type I), with the lower conduction edge in ThSiO₄ and the higher valence edge in ThSiO₄"}, "standard_errors": {}, "definitions": {"valence_offset_eV": "The film's valence edge less the substrate's.", "conduction_offset_eV": "The film's conduction edge less the substrate's.", "work_of_separation_J_per_m2": "The energy to part the interface into two relaxed slabs, with the film still strained.", "shortest_distance_across_A": "The shortest distance between an atom of the substrate and one of the film.", "interface_dipole_eV": "How far joining raises the film's levels against the substrate's, from where a common vacuum level puts them."}, "search": ["the learned potential PET-MAD, with D3's dispersion, relaxed 32 placings of 2 pairs of endings, and has a work of separation of 2.15 J/m² for this one", "ThSiO₄ ends, before relaxing and in one cell of its face, in O₂, ThSi at 0.9 Å, O₂ at 1.8 Å, O₂ at 2.5 Å", "SiO₂ ends, before relaxing and in one cell of its face, in O, Si at 0.4 Å, O at 0.9 Å, O at 1.7 Å", "SiO₂ is chiral, and the search may have laid it in either hand"], "other_endings": ["in the same DFT with SiO₂ ending in O, Si at 1.3 Å, O at 1.7 Å, O at 2.5 Å, which ranks 0.28 J/m² behind: valence offset −0.50 eV, conduction offset +0.25 eV, dipole +3.95 eV and work of separation 1.81 J/m², with a bare ionisation energy of 12.94 eV for SiO₂ and Si–O nearest across (its joined cell's furthest atom, of O, moved 1.46 Å; less sure, for states deep in a bare slab's gap, a rearranged joined cell and a rearranged bare slab)"], "bonding": "shortest distance across 1.65 Å (Si–O, the film's atom first); contacts within 1.17 times their covalent radii and 0.7 Å of both atoms' shortest: Si–O 4.2 per nm² at 1.65–1.69 Å, O–Th 4.2 per nm² at 2.20–2.23 Å", "structure": {"cell_A": [[-8.531, 5.36, 0.0], [-0.786, -10.721, 0.0], [0.0, 0.0, 51.84]], "symbols": "O O Th Si O O O O Th Si O O O O Th Si O O O O Th Si O O O O Th Si O O O O Th Si O O O O Th Si O O O O Th Si O O O O Th Si O O O O Th Si O O O O Th Si O O O O Th Si O O O O Th Si O O O O Th Si O O O O Th Si O O O O Th Si O O O O Th Si O O O O Th Si O O O O Th Si O O O O Th Si O O O O Th Si O O O O Th Si O O O O Th Si O O O O Th Si O O O Si O O Si O O Si O O Si O O Si O O Si O O Si O O Si O O Si O O Si O O Si O O Si O O Si O O Si O O Si O O Si O O Si O O Si O O Si O O Si O O Si O O Si O O Si O O Si O O Si O O Si O O Si O O Si O O Si O O Si O O Si O O Si O O Si O O Si O O Si O O Si O O Si O O Si O O Si O O Si O O Si O O Si O O Si O O Si O", "substrate_atoms": 144, "positions_from_the_learned_potential_A": [[-7.32, 1.27, 6.79], [-4.57, -1.27, 6.78], [-8.92, -0.0, 7.75], [-4.66, -2.68, 7.6], [-8.61, 2.39, 8.54], [-3.29, -2.38, 8.54], [-2.03, -4.98, 9.32], [-1.34, -0.38, 9.33], [-1.68, -2.68, 10.19], [-3.37, -5.36, 10.2], [-3.56, -4.01, 11.09], [-8.34, 4.01, 11.09], [-2.78, -1.36, 11.81], [-0.59, -4.0, 11.82], [-4.66, -2.68, 12.7], [-8.92, 0.0, 12.7], [-4.29, -0.41, 13.59], [-7.61, 0.41, 13.59], [-0.37, -2.27, 14.33], [-2.99, -3.09, 14.33], [-3.37, -5.36, 15.22], [-1.68, -2.68, 15.22], [-1.88, -1.32, 16.11], [-1.48, -4.04, 16.11], [-7.04, 1.32, 16.85], [-4.86, -1.32, 16.85], [-0.39, -5.36, 17.74], [-4.66, -2.68, 17.74], [-8.55, 2.27, 18.63], [-3.35, -2.27, 18.63], [-2.06, -4.95, 19.36], [-1.31, -0.41, 19.36], [-1.68, -2.68, 20.26], [-3.37, -5.36, 20.26], [-3.56, -4.0, 21.11], [-8.34, 4.0, 21.16], [-2.82, -1.33, 21.77], [-0.57, -3.98, 21.94], [-4.67, -2.7, 22.68], [-8.88, -0.0, 22.81], [-4.22, -0.4, 23.62], [-7.54, 0.37, 23.69], [-0.44, -2.52, 24.62], [-2.94, -3.21, 24.15], [-3.31, -5.27, 25.26], [-1.97, -2.38, 25.19], [-2.16, -0.85, 25.52], [-2.68, -3.16, 26.56], [-2.16, -9.45, 6.79], [-7.16, 4.09, 6.78], [-2.97, -0.0, 7.75], [-7.24, 2.68, 7.6], [-3.44, -8.33, 8.54], [-5.88, 2.98, 8.54], [-4.61, 0.38, 9.32], [-4.71, -5.74, 9.33], [-5.05, -8.04, 10.19], [-5.95, 0.0, 10.2], [-6.14, 1.35, 11.09], [-3.18, -6.71, 11.09], [-6.15, -6.72, 11.81], [-3.17, 1.36, 11.82], [-7.24, 2.68, 12.7], [-2.97, 0.0, 12.7], [-7.65, -5.77, 13.59], [-1.66, 0.41, 13.59], [-3.74, -7.63, 14.33], [-5.58, 2.27, 14.33], [-5.95, 0.0, 15.22], [-5.05, -8.04, 15.22], [-5.25, -6.68, 16.11], [-4.07, 1.32, 16.11], [-1.88, -9.4, 16.85], [-7.44, 4.04, 16.85], [-2.97, 0.0, 17.74], [-7.24, 2.68, 17.74], [-3.39, -8.45, 18.63], [-5.93, 3.09, 18.63], [-4.64, 0.41, 19.36], [-4.68, -5.77, 19.36], [-4.27, 2.68, 20.26], [-5.95, 0.0, 20.26], [-6.16, 1.35, 21.16], [-3.17, -6.7, 21.15], [-6.11, -6.79, 21.91], [-3.24, 1.4, 21.87], [-7.27, 2.63, 22.88], [-2.94, 0.02, 22.68], [-7.64, -5.86, 23.61], [-1.54, 0.46, 23.37], [-3.77, -7.47, 24.51], [-5.48, 2.11, 24.56], [-5.68, -0.15, 25.32], [-5.01, -8.02, 25.38], [-5.5, -6.73, 26.28], [-3.77, 1.5, 26.42], [-4.74, -4.09, 6.79], [-1.99, -6.63, 6.78], [-6.34, -5.36, 7.75], [-2.08, -8.04, 7.6], [-6.03, -2.97, 8.54], [-0.71, -7.74, 8.54], [-7.98, -4.98, 9.32], [-7.29, -0.38, 9.33], [-7.63, -2.68, 10.19], [-9.32, -5.36, 10.2], [-0.98, -9.37, 11.09], [-5.76, -1.35, 11.09], [-8.73, -1.36, 11.81], [-6.53, -4.0, 11.82], [-2.08, -8.04, 12.7], [-6.34, -5.36, 12.7], [-1.7, -5.77, 13.59], [-5.03, -4.95, 13.59], [-6.32, -2.27, 14.33], [-8.94, -3.09, 14.33], [-0.79, -10.72, 15.22], [-7.63, -2.68, 15.22], [-7.83, -1.32, 16.11], [-7.43, -4.04, 16.11], [-4.46, -4.04, 16.85], [-2.28, -6.68, 16.85], [-6.34, -5.36, 17.74], [-2.08, -8.04, 17.74], [-5.97, -3.09, 18.63], [-0.77, -7.63, 18.63], [-8.01, -4.95, 19.36], [-7.26, -0.41, 19.36], [-7.63, -2.68, 20.26], [-0.79, -10.72, 20.26], [-0.99, -9.32, 21.08], [-5.76, -1.37, 21.12], [-8.74, -1.31, 21.85], [-6.53, -4.06, 21.85], [-2.06, -8.02, 22.75], [-6.33, -5.42, 22.76], [-1.7, -5.74, 23.67], [-5.03, -4.97, 23.67], [-6.25, -2.18, 24.29], [-8.83, -2.99, 24.14], [-9.3, -5.29, 25.25], [-7.57, -2.71, 25.12], [-7.75, -1.3, 26.01], [-7.41, -4.02, 25.98], [-1.71, -3.76, 45.06], [-3.28, -6.91, 44.26], [-5.99, -4.49, 44.04], [-3.7, -5.67, 43.34], [-4.87, -4.65, 42.88], [-4.2, -3.23, 42.5], [-5.56, -5.18, 41.51], [-4.03, -2.38, 41.14], [-1.19, -4.46, 40.69], [-3.4, -3.25, 39.93], [-2.24, -4.27, 39.48], [-2.9, -5.69, 39.07], [-1.52, -3.75, 38.13], [-3.06, -6.56, 37.73], [-5.9, -4.49, 37.27], [-3.7, -5.72, 36.51], [-4.86, -4.7, 36.06], [-4.2, -3.28, 35.65], [-5.59, -5.21, 34.71], [-4.04, -2.4, 34.31], [-1.2, -4.48, 33.85], [-3.4, -3.25, 33.09], [-2.24, -4.27, 32.64], [-2.99, -5.66, 32.32], [-1.5, -3.75, 31.29], [-3.56, -6.19, 30.92], [-6.73, -3.63, 29.69], [-4.63, -5.15, 30.3], [-5.62, -4.66, 29.11], [-4.77, -4.09, 27.81], [-6.41, -5.96, 28.61], [-3.96, -2.69, 27.51], [-1.57, -5.56, 26.54], [-5.97, -1.08, 45.06], [-7.55, -4.23, 44.26], [-1.72, -7.17, 44.04], [-7.97, -2.99, 43.34], [-0.6, -7.33, 42.88], [-8.46, -0.55, 42.5], [-1.3, -7.86, 41.51], [-8.29, 0.3, 41.14], [-5.46, -1.78, 40.69], [-7.67, -0.57, 39.93], [-6.51, -1.59, 39.48], [-7.17, -3.01, 39.07], [-5.78, -1.07, 38.13], [-7.33, -3.88, 37.73], [-1.64, -7.17, 37.27], [-7.97, -3.04, 36.51], [-0.6, -7.38, 36.06], [-8.47, -0.6, 35.65], [-1.32, -7.89, 34.71], [-8.31, 0.28, 34.31], [-5.47, -1.8, 33.85], [-7.67, -0.57, 33.09], [-6.51, -1.59, 32.64], [-7.33, -2.9, 32.16], [-5.66, -1.18, 31.34], [-7.89, -3.65, 30.83], [-2.31, -6.29, 29.9], [-0.81, -8.46, 30.35], [-1.65, -7.62, 29.25], [-9.01, -1.85, 28.23], [-2.94, -8.33, 28.55], [-8.72, -0.68, 27.2], [-4.84, -1.59, 26.75], [-8.5, -5.1, 45.06], [-0.76, -2.89, 44.26], [-3.46, -0.47, 44.04], [-1.18, -1.65, 43.34], [-2.34, -0.63, 42.88], [-1.67, 0.79, 42.5], [-3.04, -1.16, 41.51], [-2.29, -9.08, 41.14], [-7.99, -5.8, 40.69], [-1.66, -9.95, 39.93], [-8.25, 5.11, 39.48], [-0.38, -1.67, 39.07], [-8.31, -5.09, 38.13], [-0.53, -2.54, 37.73], [-3.38, -0.47, 37.27], [-1.18, -1.7, 36.51], [-2.34, -0.68, 36.06], [-1.68, 0.74, 35.65], [-3.06, -1.19, 34.71], [-2.3, -9.1, 34.31], [-7.99, -5.82, 33.85], [-1.66, -9.95, 33.09], [-8.25, 5.11, 32.64], [-0.21, -1.75, 32.22], [-8.23, -5.14, 31.32], [-0.49, -2.57, 30.85], [-3.3, -0.18, 30.53], [-1.12, -1.51, 29.8], [-2.56, -0.98, 29.36], [-2.43, -0.09, 28.04], [-3.48, -2.25, 28.98], [-2.35, 1.34, 27.32], [-7.45, 4.2, 26.73], [-4.23, -7.78, 45.06], [-5.02, -0.21, 44.26], [-7.73, 2.21, 44.04], [-5.44, 1.03, 43.34], [-6.61, 2.05, 42.88], [-5.94, 3.47, 42.5], [-7.3, 1.52, 41.51], [-6.55, -6.4, 41.14], [-3.72, -8.48, 40.69], [-5.93, -7.27, 39.93], [-3.98, 2.43, 39.48], [-4.64, 1.01, 39.07], [-4.04, -7.77, 38.13], [-4.8, 0.14, 37.73], [-7.64, 2.21, 37.27], [-5.44, 0.98, 36.51], [-6.6, 2.0, 36.06], [-5.94, 3.42, 35.65], [-7.33, 1.49, 34.71], [-6.57, -6.42, 34.31], [-3.73, -8.5, 33.85], [-5.93, -7.27, 33.09], [-3.98, 2.43, 32.64], [-4.76, 1.08, 32.2], [-4.13, -7.67, 31.27], [-4.84, 0.13, 30.91], [-7.77, 2.14, 30.03], [-5.66, 0.66, 29.63], [-6.88, 1.41, 28.89], [-6.09, 2.34, 27.83], [-7.77, 0.44, 27.9], [-6.82, -6.84, 27.35], [-1.93, -9.09, 26.34]], "relaxed_positions_A": [[-7.32, 1.27, 6.79], [-4.57, -1.27, 6.78], [-8.92, -0.0, 7.75], [-4.66, -2.68, 7.6], [-8.61, 2.39, 8.54], [-3.29, -2.38, 8.54], [-2.03, -4.98, 9.32], [-1.34, -0.38, 9.33], [-1.68, -2.68, 10.19], [-3.37, -5.36, 10.2], [-3.56, -4.01, 11.09], [-8.34, 4.01, 11.09], [-2.78, -1.36, 11.81], [-0.59, -4.0, 11.82], [-4.66, -2.68, 12.7], [-8.92, 0.0, 12.7], [-4.29, -0.41, 13.59], [-7.61, 0.41, 13.59], [-0.37, -2.27, 14.33], [-2.99, -3.09, 14.33], [-3.37, -5.36, 15.22], [-1.68, -2.68, 15.22], [-1.88, -1.32, 16.11], [-1.48, -4.04, 16.11], [-7.04, 1.32, 16.85], [-4.86, -1.32, 16.85], [-0.39, -5.36, 17.74], [-4.66, -2.68, 17.74], [-8.55, 2.27, 18.63], [-3.35, -2.27, 18.63], [-2.06, -4.95, 19.36], [-1.31, -0.41, 19.36], [-1.68, -2.68, 20.26], [-3.37, -5.36, 20.26], [-3.56, -4.0, 21.13], [-8.34, 4.01, 21.17], [-2.81, -1.33, 21.81], [-0.57, -3.97, 21.96], [-4.66, -2.7, 22.69], [-8.89, 0.01, 22.84], [-4.22, -0.4, 23.66], [-7.55, 0.38, 23.72], [-0.44, -2.5, 24.66], [-2.97, -3.18, 24.22], [-3.31, -5.26, 25.31], [-1.97, -2.35, 25.24], [-2.15, -0.83, 25.58], [-2.65, -3.15, 26.62], [-2.16, -9.45, 6.79], [-7.16, 4.09, 6.78], [-2.97, -0.0, 7.75], [-7.24, 2.68, 7.6], [-3.44, -8.33, 8.54], [-5.88, 2.98, 8.54], [-4.61, 0.38, 9.32], [-4.71, -5.74, 9.33], [-5.05, -8.04, 10.19], [-5.95, 0.0, 10.2], [-6.14, 1.35, 11.09], [-3.18, -6.71, 11.09], [-6.15, -6.72, 11.81], [-3.17, 1.36, 11.82], [-7.24, 2.68, 12.7], [-2.97, 0.0, 12.7], [-7.65, -5.77, 13.59], [-1.66, 0.41, 13.59], [-3.74, -7.63, 14.33], [-5.58, 2.27, 14.33], [-5.95, 0.0, 15.22], [-5.05, -8.04, 15.22], [-5.25, -6.68, 16.11], [-4.07, 1.32, 16.11], [-1.88, -9.4, 16.85], [-7.44, 4.04, 16.85], [-2.97, 0.0, 17.74], [-7.24, 2.68, 17.74], [-3.39, -8.45, 18.63], [-5.93, 3.09, 18.63], [-4.64, 0.41, 19.36], [-4.68, -5.77, 19.36], [-4.27, 2.68, 20.26], [-5.95, 0.0, 20.26], [-6.17, 1.35, 21.17], [-3.17, -6.7, 21.15], [-6.1, -6.79, 21.94], [-3.24, 1.4, 21.89], [-7.27, 2.64, 22.87], [-2.94, 0.03, 22.72], [-7.63, -5.87, 23.65], [-1.54, 0.47, 23.42], [-3.76, -7.46, 24.57], [-5.47, 2.09, 24.59], [-5.7, -0.15, 25.36], [-5.01, -8.01, 25.41], [-5.53, -6.73, 26.31], [-3.76, 1.53, 26.47], [-4.74, -4.09, 6.79], [-1.99, -6.63, 6.78], [-6.34, -5.36, 7.75], [-2.08, -8.04, 7.6], [-6.03, -2.97, 8.54], [-0.71, -7.74, 8.54], [-7.98, -4.98, 9.32], [-7.29, -0.38, 9.33], [-7.63, -2.68, 10.19], [-9.32, -5.36, 10.2], [-0.98, -9.37, 11.09], [-5.76, -1.35, 11.09], [-8.73, -1.36, 11.81], [-6.53, -4.0, 11.82], [-2.08, -8.04, 12.7], [-6.34, -5.36, 12.7], [-1.7, -5.77, 13.59], [-5.03, -4.95, 13.59], [-6.32, -2.27, 14.33], [-8.94, -3.09, 14.33], [-0.79, -10.72, 15.22], [-7.63, -2.68, 15.22], [-7.83, -1.32, 16.11], [-7.43, -4.04, 16.11], [-4.46, -4.04, 16.85], [-2.28, -6.68, 16.85], [-6.34, -5.36, 17.74], [-2.08, -8.04, 17.74], [-5.97, -3.09, 18.63], [-0.77, -7.63, 18.63], [-8.01, -4.95, 19.36], [-7.26, -0.41, 19.36], [-7.63, -2.68, 20.26], [-0.79, -10.72, 20.26], [-0.99, -9.32, 21.09], [-5.75, -1.37, 21.13], [-8.74, -1.31, 21.88], [-6.53, -4.06, 21.88], [-2.06, -8.02, 22.77], [-6.32, -5.41, 22.79], [-1.7, -5.73, 23.72], [-5.03, -4.96, 23.7], [-6.24, -2.17, 24.32], [-8.82, -3.0, 24.17], [-9.28, -5.29, 25.3], [-7.56, -2.72, 25.15], [-7.77, -1.31, 26.04], [-7.37, -4.02, 26.01], [-1.69, -3.77, 45.07], [-3.27, -6.92, 44.28], [-5.97, -4.51, 44.05], [-3.69, -5.68, 43.36], [-4.85, -4.66, 42.89], [-4.18, -3.25, 42.51], [-5.54, -5.19, 41.52], [-4.01, -2.39, 41.15], [-1.18, -4.47, 40.7], [-3.38, -3.26, 39.95], [-2.22, -4.28, 39.49], [-2.88, -5.7, 39.09], [-1.5, -3.77, 38.14], [-3.04, -6.58, 37.74], [-5.89, -4.5, 37.28], [-3.68, -5.73, 36.53], [-4.84, -4.71, 36.07], [-4.18, -3.29, 35.67], [-5.57, -5.22, 34.72], [-4.03, -2.41, 34.32], [-1.18, -4.49, 33.86], [-3.38, -3.26, 33.11], [-2.22, -4.28, 32.65], [-2.97, -5.67, 32.35], [-1.48, -3.76, 31.3], [-3.54, -6.2, 30.94], [-6.72, -3.66, 29.7], [-4.6, -5.14, 30.34], [-5.6, -4.7, 29.14], [-4.75, -4.12, 27.84], [-6.34, -6.03, 28.68], [-3.96, -2.7, 27.55], [-1.58, -5.58, 26.62], [-5.96, -1.09, 45.07], [-7.53, -4.24, 44.28], [-1.7, -7.19, 44.05], [-7.95, -3.0, 43.36], [-0.59, -7.34, 42.89], [-8.45, -0.57, 42.51], [-1.28, -7.87, 41.52], [-8.27, 0.29, 41.15], [-5.44, -1.79, 40.7], [-7.65, -0.58, 39.95], [-6.49, -1.6, 39.49], [-7.15, -3.02, 39.09], [-5.77, -1.08, 38.14], [-7.31, -3.9, 37.74], [-1.62, -7.18, 37.28], [-7.95, -3.05, 36.53], [-0.58, -7.39, 36.07], [-8.45, -0.61, 35.67], [-1.3, -7.9, 34.72], [-8.29, 0.27, 34.32], [-5.45, -1.81, 33.86], [-7.65, -0.58, 33.11], [-6.49, -1.6, 32.65], [-7.3, -2.93, 32.18], [-5.66, -1.18, 31.35], [-7.86, -3.66, 30.85], [-2.28, -6.31, 29.94], [-0.8, -8.47, 30.4], [-1.63, -7.64, 29.29], [-8.98, -1.9, 28.27], [-2.93, -8.33, 28.6], [-8.73, -0.71, 27.24], [-4.85, -1.61, 26.79], [-8.48, -5.11, 45.07], [-0.74, -2.9, 44.28], [-3.44, -0.49, 44.05], [-1.16, -1.66, 43.36], [-2.33, -0.64, 42.89], [-1.65, 0.77, 42.51], [-3.02, -1.17, 41.52], [-2.27, -9.09, 41.15], [-7.97, -5.81, 40.7], [-1.64, -9.96, 39.95], [-8.23, 5.1, 39.49], [-0.36, -1.68, 39.09], [-8.29, -5.11, 38.14], [-0.52, -2.56, 37.74], [-3.36, -0.48, 37.28], [-1.16, -1.71, 36.53], [-2.32, -0.69, 36.07], [-1.66, 0.73, 35.67], [-3.04, -1.2, 34.72], [-2.29, -9.12, 34.32], [-7.97, -5.83, 33.86], [-1.64, -9.96, 33.11], [-8.23, 5.1, 32.65], [-0.2, -1.76, 32.23], [-8.2, -5.16, 31.34], [-0.47, -2.58, 30.86], [-3.28, -0.19, 30.58], [-1.12, -1.53, 29.82], [-2.56, -0.98, 29.39], [-2.42, -0.08, 28.08], [-3.5, -2.25, 29.02], [-2.34, 1.35, 27.35], [-7.47, 4.23, 26.85], [-4.22, -7.79, 45.07], [-5.01, -0.22, 44.28], [-7.71, 2.2, 44.05], [-5.43, 1.02, 43.36], [-6.59, 2.04, 42.89], [-5.92, 3.45, 42.51], [-7.28, 1.51, 41.52], [-6.54, -6.41, 41.15], [-3.7, -8.5, 40.7], [-5.91, -7.28, 39.95], [-3.96, 2.42, 39.49], [-4.62, 1.0, 39.09], [-4.03, -7.79, 38.14], [-4.78, 0.12, 37.74], [-7.62, 2.2, 37.28], [-5.42, 0.97, 36.53], [-6.58, 1.99, 36.07], [-5.92, 3.41, 35.67], [-7.31, 1.48, 34.72], [-6.55, -6.43, 34.32], [-3.71, -8.51, 33.86], [-5.91, -7.28, 33.11], [-3.96, 2.42, 32.65], [-4.75, 1.07, 32.23], [-4.11, -7.68, 31.29], [-4.82, 0.13, 30.93], [-7.74, 2.13, 30.06], [-5.62, 0.68, 29.64], [-6.87, 1.39, 28.91], [-6.11, 2.3, 27.81], [-7.75, 0.4, 27.96], [-6.83, -6.85, 27.39], [-1.91, -9.09, 26.39]], "largest_force_eV_per_A": 0.064}, "notes_on_the_results": {"warnings": ["Alone, the slab of SiO₂ has states deep in its gap, as a face that isn't fully reconstructed does. Its bare levels, the dipole and the work may therefore be far from a real surface's, and so may the line-up where the crystals hardly bond.", "The joined cell has rearranged, moving an atom of O in ThSiO₄ by 1.5 Å and an atom of O in SiO₂ by 2.0 Å, and another search could end elsewhere.", "Alone, the slab of SiO₂ has rearranged, moving an atom of O by 2.6 Å. Its bare levels are that slab's, and the work is measured against it."]}, "run_times": ["structure search with the learned potential PET-MAD and D3 (276 atoms): 1,109 s on 16 vCPUs (AMD EPYC).", "r²SCAN+rVV10 potentials and edges of a bulk crystal in our DFT code, 2 runs (12 atoms): 4 to 6 s each on 16 vCPUs (AMD EPYC).", "HSE06 band edges of a bulk crystal in our DFT code, 2 runs (12 atoms): 8 to 11 s each on 16 vCPUs (AMD EPYC).", "r²SCAN+rVV10 relaxation of a slab in our DFT code, 5 runs (132 to 276 atoms): 135 to 1,634 s each on 16 vCPUs (Intel Xeon).", "r²SCAN+rVV10 single point of a slab in our DFT code, 5 runs (132 to 276 atoms): 90 to 480 s each on 16 vCPUs (Intel Xeon)."]}